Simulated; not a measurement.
{"material": "P6₃/mmc InGaO₃(10-12) on F-43m ScPtSb(110)", "family": "junctions of semiconductors and insulators", "design": {"substrate": "ScPtSb", "film": "InGaO3", "fit": 1}, "method": "One abrupt interface between two stoichiometric slabs in vacuum, at 0 K, with the film strained to the substrate. Indices are on the axes of each space group's standard setting. Each crystal was relaxed beforehand in r²SCAN+rVV10 in VASP. The learned potential PET-MAD ranked its faces and endings, and with D3 chose the arrangement, and but for magnetic metals and some other magnets set the film's thinning and inner displacements and each slab's far face, which DFT holds as they are. r²SCAN+rVV10 in our DFT code (PAW, 480 eV, dipole correction) relaxed up to 6 Å on each side of the interface, and the same atoms of each slab alone, for up to three pairs of endings. The values are those of the pair with the highest work of separation less the cost of its two cuts, which is the potential's less what the bare slabs gain in DFT. Band edges are those of the unstrained bulk crystals in HSE06, plus any spin–orbit shift from r²SCAN in VASP, lined up by the atoms' potentials in each slab's middle, and followed to the interface along any field there.", "check_against_measurements": {"summary": "The valence offsets were compared with published measurements on 103 pairs, whatever face was measured, and the conduction offsets on 40, many of them derived from measured gaps. They were 0.91 and 0.93 eV off (root mean square). Half of the valence offsets were within 0.38 eV, but 19 missed by over 1 eV, and the worst by 3.9 eV. Sorted afterwards, those with a face that is said to be made neutral by a partly filled plane, or with a warning of a field, did no better than predicting no change, and those with a gap of over 6 eV were about 1.2 eV off. The work and the dipole are unchecked. About a fifth of the library was added after this comparison: most of its magnets, ordered alloys and semimetals, every crystal of over 24 atoms, and those with Pr, Nd or a noble gas.", "properties": {"valence offset": {"bar": "missed, with a mean error in a change of 0.92 eV, against a bar of 0.35 and 1.76 for predicting no change", "least_change_taken_as_resolved": "0.95 eV"}, "conduction offset": {"bar": "missed, with a mean error in a change of 0.70 eV, against a bar of 0.35 and 1.42 for predicting no change", "least_change_taken_as_resolved": "0.95 eV"}}}, "known_limit": "Our DFT code often warns that a k-mesh, which is shifted off Γ, lacks the crystal's symmetry. For 107 bulk crystals with that warning, the HSE06 gaps were within 0.1 eV of VASP's. Its effect on the slabs is untested.", "warnings": ["Nothing tests how far the two crystals would react in time, or whether this interface could be grown. Other faces, endings or oxygen contents can give very different values."], "caution": "Some of these results are doubtful; see the notes after them.", "substrate": {"formula": "ScPtSb", "space_group": "F-43m", "lattice_lengths_A": [6.338, 6.338, 6.338], "face": "(110)", "cells_in_the_ending": 1, "outer_planes_before_relaxing": "ScPtSb, ScPtSb at 2.2 Å", "on_the_relaxed_bare_face": "each element's outermost atom lies at a depth of 0.0 Å for Sb, 0.3 Å for Sc and 0.4 Å for Pt", "hse06_gap_eV": 0.78, "r2scan_rvv10_gap_without_spin_orbit_coupling_eV": 0.75, "spin_orbit_coupling_included": true, "bare_ionisation_energy_eV": 4.02, "bare_electron_affinity_eV": 3.24}, "film": {"formula": "InGaO3", "space_group": "P6_3/mmc", "lattice_lengths_A": [3.322, 3.322, 12.027], "face": "(10-12)", "cells_in_the_ending": 1, "outer_planes_before_relaxing": "O₂, GaO at 0.9 Å, In₂ at 1.3 Å, GaO at 1.7 Å (the cut goes through a plane of O₄, and leaves it partly filled, with O₂)", "on_the_relaxed_bare_face": "each element's outermost atom lies at a depth of 0.0 Å for O, 1.0 Å for Ga and 1.2 Å for In", "note": "The lattice lengths are the unstrained crystal's, and the bare levels the strained film's.", "hse06_gap_eV": 3.3, "r2scan_rvv10_gap_without_spin_orbit_coupling_eV": 2.19, "spin_orbit_coupling_included": true, "bare_ionisation_energy_eV": 9.32, "bare_electron_affinity_eV": 6.02}, "fit": "2 cells of InGaO₃(10-12) on 3 of ScPtSb(110), with [1-210] along [001], in 85.2 Å² and 230 atoms; the film is strained by +0.9% and −4.6% in the plane and +2.0% along its normal", "values": {"valence_offset_eV": -3.92, "conduction_offset_eV": -1.4, "work_of_separation_J_per_m2": 1.76, "shortest_distance_across_A": 1.94, "interface_dipole_eV": 1.37, "alignment": "a broken gap (type III), with the lower conduction edge in InGaO₃ and the higher valence edge in ScPtSb"}, "standard_errors": {"valence_offset_eV": 0.2, "conduction_offset_eV": 0.2, "interface_dipole_eV": 0.2}, "definitions": {"valence_offset_eV": "The film's valence edge less the substrate's.", "conduction_offset_eV": "The film's conduction edge less the substrate's.", "work_of_separation_J_per_m2": "The energy to part the interface into two relaxed slabs, with the film still strained.", "shortest_distance_across_A": "The shortest distance between an atom of the substrate and one of the film.", "interface_dipole_eV": "How far joining raises the film's levels against the substrate's, from where a common vacuum level puts them.", "standard_errors": "Rough allowances for tied endings, a field in a slab, charge in r²SCAN's bands or a semimetal's gap on the k-mesh. They aren't statistical, and leave out the method's own error."}, "search": ["the learned potential PET-MAD, with D3's dispersion, relaxed 32 placings, and has a work of separation of 1.91 J/m² for this one", "ScPtSb ends, before relaxing and in one cell of its face, in ScPtSb, ScPtSb at 2.2 Å", "InGaO₃ ends, before relaxing and in one cell of its face, in O₂, GaO at 0.9 Å, In₂ at 1.3 Å, GaO at 1.7 Å (the cut goes through a plane of O₄, and leaves it partly filled, with O₂)"], "other_endings": [], "bonding": "shortest distance across 1.94 Å (O–Sc, the film's atom first); contacts within 1.17 times their covalent radii and 0.7 Å of both atoms' shortest: O–Sc 4.7 per nm² at 1.94–2.35 Å, O–Sb 1.2 per nm² at 2.04 Å, In–Pt 2.3 per nm² at 2.73–2.79 Å", "structure": {"cell_A": [[0.0, 6.338, 0.0], [-13.446, 0.0, 0.0], [0.0, 0.0, 53.76]], "symbols": "Sc Pt Sb Sc Pt Sb Sc Pt Sb Sc Pt Sb Sc Pt Sb Sc Pt Sb Sc Pt Sb Sc Pt Sb Sc Pt Sb Sc Pt Sb Sc Pt Sb Sc Pt Sb Sc Pt Sb Sc Pt Sb Sc Pt Sb Sc Pt Sb Sc Pt Sb Sc Pt Sb Sc Pt Sb Sc Pt Sb Sc Pt Sb Sc Pt Sb Sc Pt Sb Sc Pt Sb Sc Pt Sb Sc Pt Sb Sc Pt Sb Sc Pt Sb Sc Pt Sb Sc Pt Sb O O Ga O In In O Ga O O O O Ga O In In O Ga O O O O Ga O In In O Ga O O O O Ga O In In O Ga O O O O Ga O In In O Ga O O O O Ga O In In O Ga O O O O Ga O In In O Ga O O O O Ga O In In O Ga O O O O Ga O In In O Ga O O O O Ga O In In O Ga O O O O Ga O In In O Ga O O O O Ga O In In O Ga O O O O Ga O In In O Ga O O O O Ga O In In O Ga O O", "substrate_atoms": 90, "positions_from_the_learned_potential_A": [[-6.72, 3.08, 6.94], [-8.96, 1.5, 7.02], [-6.72, 6.24, 6.66], [-8.96, 6.32, 9.07], [-6.73, 4.74, 9.08], [-8.96, 3.18, 9.09], [-6.72, 3.17, 11.32], [-8.96, 1.58, 11.32], [-6.72, 0.0, 11.32], [-8.96, 0.0, 13.56], [-6.72, 4.75, 13.56], [-8.96, 3.17, 13.56], [-6.72, 3.17, 15.8], [-8.96, 1.58, 15.8], [-6.72, 0.0, 15.8], [-8.96, 0.0, 18.04], [-6.72, 4.75, 18.04], [-8.96, 3.17, 18.04], [-6.72, 3.17, 20.28], [-8.96, 1.58, 20.28], [-6.72, 0.0, 20.28], [-8.92, 6.31, 22.5], [-6.71, 4.75, 22.57], [-8.92, 3.15, 22.51], [-6.71, 3.19, 24.9], [-8.89, 1.5, 24.72], [-6.69, 6.27, 24.93], [-9.04, 6.2, 27.0], [-6.74, 4.68, 27.47], [-8.93, 3.03, 26.98], [-2.24, 3.08, 6.94], [-4.48, 1.5, 7.02], [-2.24, 6.24, 6.66], [-4.48, 6.32, 9.07], [-2.24, 4.74, 9.08], [-4.48, 3.18, 9.09], [-2.24, 3.17, 11.32], [-4.48, 1.58, 11.32], [-2.24, 0.0, 11.32], [-4.48, 0.0, 13.56], [-2.24, 4.75, 13.56], [-4.48, 3.17, 13.56], [-2.24, 3.17, 15.8], [-4.48, 1.58, 15.8], [-2.24, 0.0, 15.8], [-4.48, 0.0, 18.04], [-2.24, 4.75, 18.04], [-4.48, 3.17, 18.04], [-2.24, 3.17, 20.28], [-4.48, 1.58, 20.28], [-2.24, 0.0, 20.28], [-4.51, 0.01, 22.55], [-2.28, 4.77, 22.5], [-4.51, 3.15, 22.54], [-2.32, 3.15, 24.68], [-4.56, 1.59, 24.85], [-2.31, 0.09, 24.7], [-4.68, 0.18, 27.54], [-2.32, 4.73, 26.64], [-4.41, 3.21, 27.12], [-11.2, 3.08, 6.94], [-13.44, 1.5, 7.02], [-11.2, 6.24, 6.66], [-13.44, 6.32, 9.07], [-11.21, 4.74, 9.08], [-13.45, 3.18, 9.09], [-11.2, 3.17, 11.32], [0.0, 1.58, 11.32], [-11.2, 0.0, 11.32], [0.0, 0.0, 13.56], [-11.2, 4.75, 13.56], [0.0, 3.17, 13.56], [-11.2, 3.17, 15.8], [0.0, 1.58, 15.8], [-11.2, 0.0, 15.8], [0.0, 0.0, 18.04], [-11.2, 4.75, 18.04], [0.0, 3.17, 18.04], [-11.2, 3.17, 20.28], [0.0, 1.58, 20.28], [-11.2, 0.0, 20.28], [-0.01, 6.34, 22.5], [-11.19, 4.74, 22.48], [-0.01, 3.19, 22.5], [-11.14, 3.06, 24.6], [-0.01, 1.58, 24.72], [-11.18, 0.01, 24.67], [-0.01, 6.21, 26.82], [-11.22, 4.57, 26.58], [-0.08, 3.28, 26.81], [-7.54, 6.21, 47.1], [-11.55, 6.2, 46.93], [-11.81, 4.62, 46.18], [-2.92, 4.62, 46.31], [-7.98, 4.63, 45.99], [-1.64, 6.21, 45.63], [-0.18, 4.62, 45.46], [-4.38, 4.62, 45.16], [-6.1, 4.62, 44.59], [-10.81, 4.62, 44.53], [-3.8, 6.21, 44.33], [-8.51, 6.2, 44.45], [-10.28, 6.2, 43.66], [-1.38, 6.2, 43.47], [-6.8, 6.21, 43.18], [-13.41, 4.62, 43.15], [-12.05, 6.2, 42.72], [-3.15, 6.21, 42.57], [-4.96, 6.21, 41.89], [-9.48, 6.21, 41.89], [-2.73, 4.62, 41.71], [-7.24, 1.45, 41.8], [-9.04, 1.45, 40.96], [-0.13, 4.61, 40.93], [-5.46, 4.62, 40.5], [-12.18, 6.21, 40.5], [-10.8, 1.46, 40.07], [-1.89, 4.62, 40.04], [-3.68, 4.63, 39.23], [-8.23, 4.62, 39.24], [-1.45, 6.21, 39.12], [-6.0, 6.19, 39.13], [-7.79, 6.2, 38.31], [-12.32, 6.19, 38.29], [-4.21, 6.2, 37.85], [-10.93, 4.62, 37.85], [-9.54, 6.22, 37.42], [-0.64, 6.21, 37.4], [-2.42, 6.22, 36.58], [-6.97, 6.21, 36.59], [-0.2, 4.62, 36.47], [-4.75, 1.44, 36.48], [-6.54, 1.45, 35.67], [-11.07, 4.61, 35.64], [-2.96, 4.62, 35.21], [-9.68, 6.21, 35.21], [-8.29, 1.46, 34.78], [-12.83, 4.62, 34.75], [-1.18, 4.62, 33.92], [-5.77, 4.61, 33.9], [-12.36, 6.21, 33.89], [-3.51, 6.21, 33.85], [-5.3, 6.2, 33.05], [-9.75, 6.21, 32.96], [-1.76, 6.21, 32.59], [-8.31, 4.61, 32.6], [-7.0, 6.19, 32.01], [-11.52, 6.24, 32.22], [-13.39, 6.25, 31.49], [-4.46, 6.16, 31.38], [-11.35, 4.7, 31.17], [-2.24, 1.48, 31.07], [-3.98, 1.33, 30.3], [-8.58, 4.52, 30.44], [-0.07, 4.62, 30.11], [-7.11, 6.1, 29.79], [-5.62, 1.3, 29.28], [-10.21, 4.61, 29.65], [-10.18, 6.25, 28.71], [-13.36, 6.23, 28.76], [-7.54, 3.04, 47.1], [-11.55, 3.04, 46.93], [-11.81, 1.45, 46.18], [-2.92, 1.45, 46.31], [-7.98, 1.46, 45.99], [-1.64, 3.04, 45.63], [-0.18, 1.45, 45.46], [-4.38, 1.45, 45.16], [-6.1, 1.45, 44.59], [-10.81, 1.45, 44.53], [-3.8, 3.04, 44.33], [-8.51, 3.03, 44.45], [-10.28, 3.03, 43.66], [-1.38, 3.03, 43.47], [-6.8, 3.04, 43.18], [-13.41, 1.45, 43.15], [-12.05, 3.03, 42.72], [-3.15, 3.04, 42.57], [-4.96, 3.04, 41.89], [-9.48, 3.04, 41.89], [-2.73, 1.45, 41.71], [-7.24, 4.62, 41.8], [-9.04, 4.62, 40.96], [-0.13, 1.44, 40.93], [-5.46, 1.45, 40.5], [-12.18, 3.04, 40.5], [-10.8, 4.63, 40.07], [-1.89, 1.45, 40.04], [-3.68, 1.46, 39.23], [-8.23, 1.45, 39.24], [-1.45, 3.04, 39.12], [-6.0, 3.02, 39.13], [-7.79, 3.04, 38.31], [-12.32, 3.02, 38.29], [-4.21, 3.04, 37.85], [-10.93, 1.45, 37.85], [-9.54, 3.05, 37.42], [-0.64, 3.04, 37.4], [-2.42, 3.05, 36.58], [-6.97, 3.04, 36.59], [-0.2, 1.45, 36.47], [-4.75, 4.61, 36.48], [-6.54, 4.62, 35.67], [-11.07, 1.44, 35.64], [-2.96, 1.45, 35.21], [-9.68, 3.04, 35.21], [-8.29, 4.63, 34.78], [-12.83, 1.45, 34.75], [-1.19, 1.46, 33.92], [-5.77, 1.48, 33.89], [-12.34, 3.04, 33.85], [-3.52, 3.04, 33.71], [-5.26, 3.06, 32.93], [-9.75, 3.02, 32.92], [-1.7, 3.03, 32.57], [-8.29, 1.45, 32.57], [-6.93, 3.03, 31.99], [-11.5, 3.02, 32.14], [-13.32, 2.99, 31.45], [-4.53, 3.16, 30.95], [-11.2, 1.4, 31.16], [-2.06, 4.6, 31.11], [-3.72, 4.76, 30.35], [-8.37, 1.5, 30.25], [-0.26, 1.44, 30.09], [-6.87, 3.05, 29.73], [-3.44, 6.1, 29.03], [-10.11, 1.58, 29.59], [-11.05, 3.08, 29.15], [-0.54, 3.02, 28.79]], "relaxed_positions_A": [[-6.72, 3.08, 6.94], [-8.96, 1.5, 7.02], [-6.72, 6.24, 6.66], [-8.96, 6.32, 9.07], [-6.73, 4.74, 9.08], [-8.96, 3.18, 9.09], [-6.72, 3.17, 11.32], [-8.96, 1.58, 11.32], [-6.72, 0.0, 11.32], [-8.96, 0.0, 13.56], [-6.72, 4.75, 13.56], [-8.96, 3.17, 13.56], [-6.72, 3.17, 15.8], [-8.96, 1.58, 15.8], [-6.72, 0.0, 15.8], [-8.96, 0.0, 18.04], [-6.72, 4.75, 18.04], [-8.96, 3.17, 18.04], [-6.72, 3.17, 20.28], [-8.96, 1.58, 20.28], [-6.72, 0.0, 20.28], [-8.93, 6.3, 22.51], [-6.72, 4.75, 22.58], [-8.92, 3.15, 22.52], [-6.73, 3.18, 24.91], [-8.9, 1.5, 24.7], [-6.69, 6.27, 24.95], [-9.08, 6.22, 27.0], [-6.76, 4.7, 27.44], [-8.97, 3.0, 26.99], [-2.24, 3.08, 6.94], [-4.48, 1.5, 7.02], [-2.24, 6.24, 6.66], [-4.48, 6.32, 9.07], [-2.24, 4.74, 9.08], [-4.48, 3.18, 9.09], [-2.24, 3.17, 11.32], [-4.48, 1.58, 11.32], [-2.24, 0.0, 11.32], [-4.48, 0.0, 13.56], [-2.24, 4.75, 13.56], [-4.48, 3.17, 13.56], [-2.24, 3.17, 15.8], [-4.48, 1.58, 15.8], [-2.24, 0.0, 15.8], [-4.48, 0.0, 18.04], [-2.24, 4.75, 18.04], [-4.48, 3.17, 18.04], [-2.24, 3.17, 20.28], [-4.48, 1.58, 20.28], [-2.24, 0.0, 20.28], [-4.52, 0.01, 22.56], [-2.28, 4.77, 22.49], [-4.52, 3.16, 22.54], [-2.33, 3.18, 24.71], [-4.58, 1.6, 24.8], [-2.33, 0.1, 24.7], [-4.64, 0.17, 27.51], [-2.34, 4.78, 26.66], [-4.41, 3.2, 27.1], [-11.2, 3.08, 6.94], [-13.44, 1.5, 7.02], [-11.2, 6.24, 6.66], [-13.44, 6.32, 9.07], [-11.21, 4.74, 9.08], [-13.45, 3.18, 9.09], [-11.2, 3.17, 11.32], [0.0, 1.58, 11.32], [-11.2, 0.0, 11.32], [0.0, 0.0, 13.56], [-11.2, 4.75, 13.56], [0.0, 3.17, 13.56], [-11.2, 3.17, 15.8], [0.0, 1.58, 15.8], [-11.2, 0.0, 15.8], [0.0, 0.0, 18.04], [-11.2, 4.75, 18.04], [0.0, 3.17, 18.04], [-11.2, 3.17, 20.28], [0.0, 1.58, 20.28], [-11.2, 0.0, 20.28], [-0.02, 6.34, 22.51], [-11.19, 4.74, 22.47], [-0.02, 3.19, 22.5], [-11.15, 3.08, 24.64], [-0.02, 1.59, 24.7], [-11.19, 0.02, 24.66], [-0.02, 6.19, 26.81], [-11.23, 4.6, 26.6], [-0.1, 3.28, 26.8], [-7.51, 6.21, 47.1], [-11.52, 6.21, 46.93], [-11.78, 4.62, 46.17], [-2.89, 4.62, 46.3], [-7.95, 4.63, 45.99], [-1.61, 6.21, 45.62], [-0.16, 4.62, 45.46], [-4.35, 4.62, 45.15], [-6.08, 4.62, 44.59], [-10.78, 4.62, 44.53], [-3.78, 6.21, 44.33], [-8.48, 6.21, 44.44], [-10.25, 6.2, 43.65], [-1.36, 6.2, 43.47], [-6.78, 6.21, 43.18], [-13.38, 4.62, 43.14], [-12.03, 6.2, 42.72], [-3.12, 6.21, 42.56], [-4.93, 6.21, 41.89], [-9.45, 6.21, 41.89], [-2.7, 4.62, 41.7], [-7.22, 1.45, 41.8], [-9.01, 1.45, 40.95], [-0.1, 4.61, 40.93], [-5.44, 4.62, 40.5], [-12.16, 6.21, 40.5], [-10.77, 1.47, 40.06], [-1.86, 4.62, 40.04], [-3.65, 4.64, 39.22], [-8.2, 4.62, 39.23], [-1.42, 6.21, 39.12], [-5.97, 6.2, 39.12], [-7.76, 6.21, 38.31], [-12.3, 6.2, 38.28], [-4.19, 6.21, 37.85], [-10.91, 4.62, 37.85], [-9.52, 6.22, 37.42], [-0.61, 6.21, 37.39], [-2.4, 6.22, 36.58], [-6.95, 6.21, 36.59], [-0.17, 4.62, 36.47], [-4.72, 1.44, 36.48], [-6.51, 1.45, 35.66], [-11.05, 4.61, 35.64], [-2.93, 4.62, 35.2], [-9.65, 6.21, 35.2], [-8.27, 1.47, 34.77], [-12.8, 4.62, 34.75], [-1.16, 4.62, 33.93], [-5.74, 4.61, 33.91], [-12.32, 6.21, 33.9], [-3.49, 6.21, 33.87], [-5.3, 6.21, 33.04], [-9.73, 6.21, 32.98], [-1.76, 6.21, 32.57], [-8.29, 4.61, 32.58], [-6.98, 6.2, 32.01], [-11.51, 6.24, 32.22], [-13.37, 6.24, 31.5], [-4.42, 6.15, 31.41], [-11.33, 4.69, 31.21], [-2.24, 1.47, 31.08], [-3.98, 1.32, 30.3], [-8.57, 4.52, 30.45], [-0.06, 4.6, 30.09], [-7.14, 6.12, 29.73], [-5.62, 1.29, 29.33], [-10.21, 4.61, 29.67], [-10.21, 6.24, 28.74], [-13.36, 6.22, 28.75], [-7.51, 3.05, 47.1], [-11.52, 3.04, 46.93], [-11.78, 1.45, 46.17], [-2.89, 1.45, 46.3], [-7.95, 1.46, 45.99], [-1.61, 3.04, 45.62], [-0.16, 1.45, 45.46], [-4.35, 1.45, 45.15], [-6.08, 1.45, 44.59], [-10.78, 1.45, 44.53], [-3.78, 3.04, 44.33], [-8.48, 3.04, 44.44], [-10.25, 3.04, 43.65], [-1.36, 3.04, 43.47], [-6.78, 3.04, 43.18], [-13.38, 1.45, 43.14], [-12.03, 3.03, 42.72], [-3.12, 3.04, 42.56], [-4.93, 3.04, 41.89], [-9.45, 3.04, 41.89], [-2.7, 1.45, 41.7], [-7.22, 4.62, 41.8], [-9.01, 4.62, 40.95], [-0.1, 1.44, 40.93], [-5.44, 1.45, 40.5], [-12.16, 3.04, 40.5], [-10.77, 4.64, 40.06], [-1.86, 1.46, 40.04], [-3.65, 1.47, 39.22], [-8.2, 1.45, 39.23], [-1.42, 3.04, 39.12], [-5.97, 3.03, 39.12], [-7.76, 3.04, 38.31], [-12.3, 3.03, 38.28], [-4.19, 3.04, 37.85], [-10.91, 1.45, 37.85], [-9.52, 3.05, 37.42], [-0.61, 3.04, 37.39], [-2.4, 3.05, 36.58], [-6.95, 3.04, 36.59], [-0.17, 1.45, 36.47], [-4.72, 4.61, 36.48], [-6.51, 4.62, 35.66], [-11.05, 1.44, 35.64], [-2.93, 1.45, 35.2], [-9.65, 3.04, 35.2], [-8.27, 4.64, 34.77], [-12.8, 1.46, 34.75], [-1.16, 1.45, 33.93], [-5.73, 1.48, 33.9], [-12.31, 3.04, 33.86], [-3.49, 3.04, 33.74], [-5.24, 3.06, 32.91], [-9.74, 3.03, 32.94], [-1.68, 3.03, 32.56], [-8.3, 1.46, 32.53], [-6.92, 3.03, 31.99], [-11.49, 3.02, 32.13], [-13.3, 2.98, 31.45], [-4.5, 3.16, 31.01], [-11.16, 1.4, 31.18], [-2.04, 4.6, 31.11], [-3.71, 4.75, 30.35], [-8.38, 1.51, 30.26], [-0.25, 1.43, 30.09], [-6.86, 3.07, 29.7], [-3.45, 6.08, 29.05], [-10.11, 1.59, 29.57], [-11.07, 3.09, 29.2], [-0.53, 2.99, 28.78]], "largest_force_eV_per_A": 0.032}, "notes_on_the_results": {"warnings": ["The slab of InGaO₃ carries a field, by which its levels are put 0.25 eV lower at the interface than in its middle. The values are less sure for that.", "Alone, the slab of InGaO₃ has states deep in its gap, as a face that isn't fully reconstructed does. Its bare levels, the dipole and the work may therefore be far from a real surface's, and so may the line-up where the crystals hardly bond.", "In r²SCAN's narrower gaps the two crystals' bands overlap, so charge that passes between them may make the offsets too small.", "The joined cell has rearranged, moving an atom of O in InGaO₃ by 2.8 Å, and another search could end elsewhere."]}, "run_times": ["structure search with the learned potential PET-MAD and D3 (230 atoms): 758 s on 16 vCPUs (Intel Xeon).", "r²SCAN+rVV10 potentials and edges of a bulk crystal in our DFT code, 2 runs (3 to 10 atoms): 5 to 6 s each on 16 vCPUs (AMD EPYC).", "HSE06 band edges of a bulk crystal in our DFT code, 2 runs (3 to 10 atoms): 8 to 10 s each on 16 vCPUs (AMD EPYC).", "r²SCAN+rVV10 relaxation of a slab in our DFT code, 3 runs (90 to 230 atoms): 389 to 1,845 s each on 16 vCPUs (AMD EPYC, Intel Xeon).", "r²SCAN+rVV10 single point of a slab in our DFT code, 3 runs (90 to 230 atoms): 40 to 481 s each on 16 vCPUs (AMD EPYC)."]}